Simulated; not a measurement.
{"material": "I4₁md TaAs(101) on F-43m InSb(110)", "family": "metals on semiconductors and insulators", "design": {"substrate": "InSb", "film": "TaAs", "fit": 1}, "method": "One abrupt interface between two stoichiometric slabs in vacuum, at 0 K, with the film strained to the substrate. Indices are on the axes of each space group's standard setting. Each crystal was relaxed beforehand in r²SCAN+rVV10 in VASP. The learned potential PET-MAD ranked its faces and endings, and with D3 chose the arrangement, and but for magnetic metals and some other magnets set the film's thinning and inner displacements and each slab's far face, which DFT holds as they are. r²SCAN+rVV10 in our DFT code (PAW, 480 eV, dipole correction) relaxed up to 6 Å on each side of the interface, and the same atoms of each slab alone, for up to three pairs of endings. The values are those of the pair with the highest work of separation less the cost of its two cuts, which is the potential's less what the bare slabs gain in DFT. Band edges are those of the unstrained bulk crystals in HSE06, plus any spin–orbit shift from r²SCAN in VASP, lined up by the atoms' potentials in each slab's middle, and followed to the interface along any field there.", "check_against_measurements": {"summary": "The barriers were compared with published measurements on 249 pairs, whatever face was measured and with a pair's two barriers related by its measured gap, and were 0.45 eV off for electrons and 0.53 for holes (root mean square), with the largest misses on wide gaps. Their differences between two substrates under one metal beat predicting none, though for electrons only narrowly without the gaps of over 5 eV, but those between two metals on one substrate didn't: they were 0.44 eV off against 0.38, though 70% of those measured at 0.2 eV or more had the right sign. The works were compared with those of 62 pairs, mostly from liquid drops on ceramics or glass and then raised by 28% (the median by which the solid metals' calculated surface energies exceed their liquids' measured surface tensions), and were 0.76 J/m² too high on average, most of all on nitrides, SiC and diamond, and their differences were worse than predicting none (1.04 against 0.54 J/m²). The dipole is unchecked. Where two metals' barriers were calculated to differ by 0.65 eV or more, the measured difference was typically a third of that, so a ranking of metals is the calculation's, and may not hold in real contacts. The 25 electron barriers that were calculated at 0.6 eV or less, with 1.5 eV or more for holes, were 0.5 eV too low on average. About a fifth of the library was added after this comparison: most of its magnets, ordered alloys and semimetals, every crystal of over 24 atoms, and those with Pr, Nd or a noble gas. Eleven electron barriers with those metals, seven of them Cr's, were then 0.77 eV off, or 0.43 without Cr on BN, which was 2.2 eV too low. Three more were stopped unfinished.", "properties": {"electron barrier": {"bar": "missed, with an error in a change of substrate of 0.63 eV, against a bar of 0.40 and 1.31 for predicting no change", "least_change_taken_as_resolved": "0.65 eV"}, "hole barrier": {"bar": "missed, with an error in a change of substrate of 0.80 eV, against a bar of 0.40 and 1.71 for predicting no change", "least_change_taken_as_resolved": "0.8 eV"}}, "failed": {"a barrier's change between two metals on one substrate": "an error of 0.44 eV, against a bar of 0.40 and 0.38 for predicting no change", "work of separation": "an error in a change of 1.04 J/m², against a bar of 0.45 and 0.54 for predicting no change"}}, "known_limit": "Against measurements of liquid metals on crystals with a gap, this method's works of separation did worse than predicting no change. They are those of ideal, clean faces, and can be many times the measured ones, above all on diamond, SiC and nitrides. Our DFT code often warns that a k-mesh, which is shifted off Γ, lacks the crystal's symmetry. For 107 bulk crystals with that warning, the HSE06 gaps were within 0.1 eV of VASP's. Its effect on the slabs is untested.", "warnings": ["Nothing tests how far the two crystals would react in time, or whether this interface could be grown. Other faces, endings or oxygen contents can give very different values."], "caution": "Some of these results are doubtful; see the notes after them.", "substrate": {"formula": "InSb", "space_group": "F-43m", "lattice_lengths_A": [6.528, 6.528, 6.528], "face": "(110)", "cells_in_the_ending": 1, "outer_planes_before_relaxing": "InSb, InSb at 2.3 Å", "on_the_relaxed_bare_face": "each element's outermost atom lies at a depth of 0.0 Å for Sb and 0.8 Å for In", "hse06_gap_eV": 0.09, "r2scan_rvv10_gap_without_spin_orbit_coupling_eV": 0.09, "spin_orbit_coupling_included": true, "bare_ionisation_energy_eV": 4.59, "bare_electron_affinity_eV": 4.5}, "film": {"formula": "TaAs", "space_group": "I4_1md", "lattice_lengths_A": [3.437, 3.437, 11.67], "face": "(101)", "cells_in_the_ending": 1, "outer_planes_before_relaxing": "As, Ta at 0.6 Å, Ta at 1.4 Å, As at 2.5 Å", "on_the_relaxed_bare_face": "each element's outermost atom lies at a depth of 0.0 Å for As and 0.8 Å for Ta", "note": "The lattice lengths are the unstrained crystal's, and the bare levels the strained film's.", "bare_work_function_eV": 4.68}, "fit": "6 cells of TaAs(101) on 4 of InSb(110), with [1-3-1] along [1-1-2], in 120.5 Å² and 176 atoms; the film is strained by +0.3% and −4.2% in the plane and +1.7% along its normal", "values": {"electron_barrier_eV": -0.12, "hole_barrier_eV": 0.21, "work_of_separation_J_per_m2": 1.52, "shortest_distance_across_A": 2.64, "interface_dipole_eV": 0.3}, "standard_errors": {"electron_barrier_eV": 0.2, "hole_barrier_eV": 0.2, "interface_dipole_eV": 0.2}, "definitions": {"electron_barrier_eV": "The substrate's conduction edge less the Fermi level.", "hole_barrier_eV": "The Fermi level less the substrate's valence edge.", "work_of_separation_J_per_m2": "The energy to part the interface into two relaxed slabs, with the film still strained.", "shortest_distance_across_A": "The shortest distance between an atom of the substrate and one of the film.", "interface_dipole_eV": "How far joining raises the film's levels against the substrate's, from where a common vacuum level puts them.", "standard_errors": "Rough allowances for tied endings, a field in a slab, charge in r²SCAN's bands or a semimetal's gap on the k-mesh. They aren't statistical, and leave out the method's own error."}, "search": ["the learned potential PET-MAD, with D3's dispersion, relaxed 32 placings of 2 pairs of endings, and has a work of separation of 1.64 J/m² for this one", "InSb ends, before relaxing and in one cell of its face, in InSb, InSb at 2.3 Å", "TaAs ends, before relaxing and in one cell of its face, in As, Ta at 0.6 Å, Ta at 1.4 Å, As at 2.5 Å"], "other_endings": ["in the same DFT with TaAs ending in As, As at 0.8 Å, Ta at 1.4 Å, Ta at 2.2 Å, which ranks 0.92 J/m² behind: electron barrier −0.17 eV, hole barrier 0.26 eV, dipole +1.15 eV and work of separation 0.76 J/m², with a bare work function of 5.48 eV for TaAs and As–Sb nearest across (its joined cell's furthest atom, of In, moved 0.46 Å; less sure, for charge in r²SCAN's own bands and a negative barrier)"], "bonding": "shortest distance across 2.64 Å (As–Sb, the film's atom first); contacts within 1.17 times their covalent radii and 0.7 Å of both atoms' shortest: As–Sb 0.8 per nm² at 2.64 Å, As–In 1.7 per nm² at 2.70–3.05 Å, Ta–Sb 8.3 per nm² at 2.81–3.13 Å, Ta–In 7.5 per nm² at 2.95–3.42 Å", "structure": {"cell_A": [[4.616, 6.528, 0.0], [-13.847, 6.528, 0.0], [0.0, 0.0, 50.4]], "symbols": "In Sb In Sb In Sb In Sb In Sb In Sb In Sb In Sb In Sb In Sb In Sb In Sb In Sb In Sb In Sb In Sb In Sb In Sb In Sb In Sb In Sb In Sb In Sb In Sb In Sb In Sb In Sb In Sb In Sb In Sb In Sb In Sb In Sb In Sb In Sb In Sb In Sb In Sb In Sb In Sb As Ta Ta As As Ta Ta As As Ta Ta As As Ta Ta As As Ta Ta As As Ta Ta As As Ta Ta As As Ta Ta As As Ta Ta As As Ta Ta As As Ta Ta As As Ta Ta As As Ta Ta As As Ta Ta As As Ta Ta As As Ta Ta As As Ta Ta As As Ta Ta As As Ta Ta As As Ta Ta As As Ta Ta As As Ta Ta As As Ta Ta As As Ta Ta As", "substrate_atoms": 80, "positions_from_the_learned_potential_A": [[-6.93, 10.26, 8.41], [-9.23, 11.63, 7.59], [-9.22, 6.47, 10.09], [-6.92, 8.11, 10.19], [-6.92, 9.79, 12.46], [-9.23, 11.42, 12.46], [-9.23, 6.53, 14.77], [-6.92, 8.16, 14.77], [-6.92, 9.79, 17.08], [-9.23, 11.42, 17.08], [-9.23, 6.53, 19.39], [-6.92, 8.16, 19.39], [-6.92, 9.79, 21.69], [-9.23, 11.42, 21.69], [-9.23, 6.53, 24.0], [-6.92, 8.16, 24.0], [-6.85, 9.57, 26.5], [-9.17, 11.34, 26.21], [-8.06, 5.67, 28.79], [-8.85, 9.01, 28.99], [-6.93, 3.73, 8.41], [-9.23, 5.1, 7.59], [-4.61, 6.47, 10.09], [-2.3, 8.11, 10.19], [-2.31, 9.79, 12.46], [-9.23, 4.9, 12.46], [-4.62, 6.53, 14.77], [-2.31, 8.16, 14.77], [-2.31, 9.79, 17.08], [-9.23, 4.9, 17.08], [-4.62, 6.53, 19.39], [-2.31, 8.16, 19.39], [-2.31, 9.79, 21.69], [-9.23, 4.9, 21.69], [-4.62, 6.53, 24.0], [-2.31, 8.16, 24.0], [-6.85, 3.35, 26.2], [-9.24, 4.9, 26.3], [-5.66, 7.1, 27.77], [-2.73, 8.98, 28.95], [2.3, 3.73, 8.41], [0.0, 5.1, 7.59], [-9.22, 13.0, 10.09], [-11.53, 8.11, 10.19], [-11.54, 9.79, 12.46], [0.0, 4.9, 12.46], [0.0, 0.0, 14.77], [-11.54, 8.16, 14.77], [-11.54, 9.79, 17.08], [0.0, 4.9, 17.08], [0.0, 0.0, 19.39], [-11.54, 8.16, 19.39], [-11.54, 9.79, 21.69], [0.0, 4.9, 21.69], [0.0, 0.0, 24.0], [-11.54, 8.16, 24.0], [-11.51, 9.72, 26.41], [0.09, 5.1, 26.49], [-9.42, 12.37, 28.82], [-11.16, 7.21, 27.96], [-2.31, 3.73, 8.41], [-4.62, 5.1, 7.59], [0.01, 6.47, 10.09], [-2.3, 1.58, 10.19], [-2.31, 3.26, 12.46], [-4.62, 4.9, 12.46], [0.0, 6.53, 14.77], [-2.31, 1.63, 14.77], [-2.31, 3.26, 17.08], [-4.62, 4.9, 17.08], [0.0, 6.53, 19.39], [-2.31, 1.63, 19.39], [-2.31, 3.26, 21.69], [-4.62, 4.9, 21.69], [0.0, 6.53, 24.0], [-2.31, 1.63, 24.0], [-2.08, 3.31, 26.25], [-4.48, 4.91, 26.31], [-1.63, 5.77, 28.78], [-1.25, 2.33, 28.94], [-7.18, 11.12, 42.81], [2.47, 5.36, 41.48], [-12.61, 6.2, 40.79], [-9.47, 10.63, 40.23], [-6.34, 11.43, 39.3], [3.59, 5.63, 38.23], [-11.72, 6.44, 37.4], [-8.52, 10.87, 36.82], [-10.01, 5.16, 36.01], [-9.31, 12.41, 34.89], [-10.8, 6.7, 34.08], [-7.58, 11.12, 33.51], [3.23, 5.4, 32.72], [-8.4, 12.62, 31.58], [-10.64, 10.24, 30.8], [-6.69, 11.37, 30.09], [-0.25, 7.86, 42.81], [-4.45, 8.62, 41.48], [-5.68, 2.93, 40.79], [-2.55, 7.37, 40.23], [0.58, 8.16, 39.3], [-3.33, 8.89, 38.23], [-4.8, 3.18, 37.4], [-1.6, 7.61, 36.82], [-3.08, 1.9, 36.01], [-2.39, 9.14, 34.88], [-3.86, 3.43, 34.08], [-0.67, 7.87, 33.47], [-3.66, 8.66, 32.66], [-6.06, 2.87, 31.48], [-3.62, 6.92, 30.71], [0.25, 8.05, 30.1], [-6.41, 7.86, 42.81], [-10.61, 8.62, 41.48], [-7.22, 9.46, 40.79], [-8.7, 7.37, 40.23], [-5.57, 8.16, 39.3], [-9.48, 8.89, 38.23], [-6.34, 9.71, 37.4], [-7.75, 7.61, 36.82], [-4.62, 8.43, 36.01], [-8.55, 9.13, 34.89], [-5.39, 9.95, 34.07], [-6.82, 7.85, 33.48], [-9.85, 8.68, 32.68], [-7.63, 9.39, 31.55], [-9.84, 6.95, 30.77], [-5.85, 8.11, 30.28], [0.52, 4.59, 42.81], [-3.68, 5.36, 41.48], [-0.3, 6.2, 40.79], [-1.78, 4.11, 40.23], [1.35, 4.9, 39.3], [-2.56, 5.63, 38.23], [0.58, 6.44, 37.4], [-0.83, 4.35, 36.82], [2.3, 5.16, 36.01], [-1.62, 5.88, 34.88], [1.51, 6.7, 34.08], [0.1, 4.59, 33.48], [-2.9, 5.4, 32.67], [-0.66, 6.12, 31.55], [-2.99, 3.65, 30.75], [1.05, 4.86, 30.06], [-5.64, 4.59, 42.81], [-9.84, 5.36, 41.48], [-6.45, 6.2, 40.79], [-7.93, 4.11, 40.23], [-4.8, 4.9, 39.3], [-8.71, 5.63, 38.23], [-5.57, 6.44, 37.4], [-6.98, 4.35, 36.82], [-3.85, 5.16, 36.01], [-7.77, 5.87, 34.88], [-4.62, 6.69, 34.07], [-6.05, 4.6, 33.47], [-9.08, 5.41, 32.69], [-6.86, 6.11, 31.53], [-4.5, 10.22, 30.78], [-5.11, 4.89, 30.06], [-12.56, 7.86, 42.81], [-2.91, 2.09, 41.48], [0.47, 2.93, 40.79], [-1.01, 0.84, 40.23], [-11.72, 8.16, 39.3], [-1.79, 2.37, 38.23], [1.35, 3.18, 37.4], [-0.06, 1.08, 36.82], [-10.78, 8.43, 36.01], [-0.86, 2.62, 34.88], [2.28, 3.42, 34.09], [0.86, 1.34, 33.46], [-2.16, 2.15, 32.66], [0.03, 2.91, 31.48], [2.45, 6.91, 30.8], [-12.07, 8.11, 30.25]], "relaxed_positions_A": [[-6.93, 10.26, 8.41], [-9.23, 11.63, 7.59], [-9.22, 6.47, 10.09], [-6.92, 8.11, 10.19], [-6.92, 9.79, 12.46], [-9.23, 11.42, 12.46], [-9.23, 6.53, 14.77], [-6.92, 8.16, 14.77], [-6.92, 9.79, 17.08], [-9.23, 11.42, 17.08], [-9.23, 6.53, 19.39], [-6.92, 8.16, 19.39], [-6.92, 9.79, 21.69], [-9.23, 11.42, 21.69], [-9.23, 6.53, 24.0], [-6.92, 8.16, 24.0], [-6.91, 9.71, 26.41], [-9.27, 11.34, 26.22], [-8.03, 5.56, 28.83], [-8.85, 9.04, 29.03], [-6.93, 3.73, 8.41], [-9.23, 5.1, 7.59], [-4.61, 6.47, 10.09], [-2.3, 8.11, 10.19], [-2.31, 9.79, 12.46], [-9.23, 4.9, 12.46], [-4.62, 6.53, 14.77], [-2.31, 8.16, 14.77], [-2.31, 9.79, 17.08], [-9.23, 4.9, 17.08], [-4.62, 6.53, 19.39], [-2.31, 8.16, 19.39], [-2.31, 9.79, 21.69], [-9.23, 4.9, 21.69], [-4.62, 6.53, 24.0], [-2.31, 8.16, 24.0], [-6.79, 3.41, 26.19], [-9.23, 4.9, 26.3], [-6.02, 7.23, 27.64], [-2.7, 8.97, 28.98], [2.3, 3.73, 8.41], [0.0, 5.1, 7.59], [-9.22, 13.0, 10.09], [-11.53, 8.11, 10.19], [-11.54, 9.79, 12.46], [0.0, 4.9, 12.46], [0.0, 0.0, 14.77], [-11.54, 8.16, 14.77], [-11.54, 9.79, 17.08], [0.0, 4.9, 17.08], [0.0, 0.0, 19.39], [-11.54, 8.16, 19.39], [-11.54, 9.79, 21.69], [0.0, 4.9, 21.69], [0.0, 0.0, 24.0], [-11.54, 8.16, 24.0], [-11.58, 9.67, 26.44], [0.08, 5.11, 26.49], [-9.4, 12.33, 28.85], [-11.1, 7.16, 27.95], [-2.31, 3.73, 8.41], [-4.62, 5.1, 7.59], [0.01, 6.47, 10.09], [-2.3, 1.58, 10.19], [-2.31, 3.26, 12.46], [-4.62, 4.9, 12.46], [0.0, 6.53, 14.77], [-2.31, 1.63, 14.77], [-2.31, 3.26, 17.08], [-4.62, 4.9, 17.08], [0.0, 6.53, 19.39], [-2.31, 1.63, 19.39], [-2.31, 3.26, 21.69], [-4.62, 4.9, 21.69], [0.0, 6.53, 24.0], [-2.31, 1.63, 24.0], [-2.12, 3.34, 26.27], [-4.47, 5.04, 26.42], [-1.6, 5.92, 28.76], [-1.23, 2.32, 28.97], [-7.13, 11.08, 42.86], [2.51, 5.31, 41.53], [-12.56, 6.15, 40.84], [-9.43, 10.59, 40.28], [-6.29, 11.38, 39.35], [3.64, 5.59, 38.28], [-11.68, 6.4, 37.45], [-8.48, 10.83, 36.87], [-9.96, 5.12, 36.06], [-9.27, 12.36, 34.91], [-10.76, 6.65, 34.11], [-7.54, 11.07, 33.51], [3.28, 5.36, 32.73], [-8.37, 12.57, 31.6], [-10.66, 10.18, 30.86], [-6.68, 11.33, 30.09], [-0.21, 7.81, 42.86], [-4.41, 8.58, 41.53], [-5.64, 2.89, 40.84], [-2.5, 7.32, 40.28], [0.63, 8.12, 39.35], [-3.29, 8.85, 38.28], [-4.76, 3.13, 37.45], [-1.55, 7.57, 36.87], [-3.04, 1.85, 36.06], [-2.35, 9.09, 34.91], [-3.82, 3.39, 34.1], [-0.62, 7.82, 33.5], [-3.61, 8.63, 32.68], [-6.02, 2.82, 31.52], [-3.64, 6.86, 30.8], [0.24, 8.01, 30.0], [-6.36, 7.81, 42.86], [-10.56, 8.58, 41.53], [-7.18, 9.42, 40.84], [-8.66, 7.32, 40.28], [-5.53, 8.12, 39.35], [-9.44, 8.85, 38.28], [-6.3, 9.66, 37.45], [-7.71, 7.57, 36.87], [-4.58, 8.38, 36.06], [-8.51, 9.09, 34.92], [-5.35, 9.91, 34.1], [-6.77, 7.81, 33.51], [-9.79, 8.63, 32.7], [-7.57, 9.33, 31.57], [-9.84, 6.9, 30.8], [-5.84, 8.04, 30.2], [0.56, 4.55, 42.86], [-3.64, 5.31, 41.53], [-0.25, 6.15, 40.84], [-1.73, 4.06, 40.28], [1.4, 4.86, 39.35], [-2.52, 5.59, 38.28], [0.63, 6.4, 37.45], [-0.78, 4.3, 36.87], [2.35, 5.12, 36.06], [-1.58, 5.83, 34.91], [1.56, 6.65, 34.11], [0.15, 4.55, 33.5], [-2.85, 5.36, 32.69], [-0.63, 6.1, 31.57], [-3.01, 3.59, 30.83], [1.04, 4.83, 30.04], [-5.59, 4.55, 42.86], [-9.79, 5.31, 41.53], [-6.41, 6.15, 40.84], [-7.89, 4.06, 40.28], [-4.76, 4.86, 39.35], [-8.67, 5.59, 38.28], [-5.53, 6.4, 37.45], [-6.94, 4.3, 36.87], [-3.81, 5.12, 36.06], [-7.73, 5.83, 34.91], [-4.58, 6.64, 34.1], [-6.0, 4.55, 33.49], [-9.03, 5.38, 32.7], [-6.82, 6.07, 31.58], [-4.49, 10.18, 30.84], [-5.12, 4.83, 30.06], [-12.52, 7.81, 42.86], [-2.87, 2.05, 41.53], [0.52, 2.89, 40.84], [-0.96, 0.8, 40.28], [-11.68, 8.12, 39.35], [-1.75, 2.32, 38.28], [1.4, 3.13, 37.45], [-0.02, 1.04, 36.87], [-10.73, 8.38, 36.06], [-0.82, 2.57, 34.91], [2.33, 3.38, 34.11], [0.9, 1.3, 33.48], [-2.11, 2.1, 32.69], [0.06, 2.87, 31.5], [2.44, 6.86, 30.84], [-12.06, 8.04, 30.24]], "largest_force_eV_per_A": 0.062}, "notes_on_the_results": {"warnings": ["r²SCAN inverts InSb's bands, at least with spin–orbit coupling, so its shifts are those of its p and s levels at Γ, which were told apart once beforehand. Its edges are less sure for that.", "The Fermi level has reached r²SCAN's own conduction band, whose carriers hold it back, so the barriers are less sure. The edges are read just behind the relaxed atoms.", "A negative barrier's size isn't reliable, since the edges were corrected after the charge had settled, and the k-mesh misses the band's extremum. It means that there is little or no barrier, and that the other is about the gap.", "TaAs has few states at its Fermi level, which its faces, strain or doping can therefore move, and it's calculated without spin–orbit coupling.", "The joined cell has rearranged, moving an atom of Sb in InSb by 2.2 Å, and another search could end elsewhere."]}, "run_times": ["structure search with the learned potential PET-MAD and D3 (176 atoms): 383 s on 16 vCPUs (AMD EPYC).", "r²SCAN+rVV10 potentials and edges of a bulk crystal in our DFT code (2 atoms): 5 s on 16 vCPUs (AMD EPYC).", "HSE06 band edges of a bulk crystal in our DFT code (2 atoms): 6 s on 16 vCPUs (AMD EPYC).", "r²SCAN+rVV10 relaxation of a slab in our DFT code, 5 runs (80 to 176 atoms): 60 to 1,657 s each on 16 vCPUs (AMD EPYC, Intel Xeon).", "r²SCAN+rVV10 single point of a slab in our DFT code, 2 runs (176 atoms): 520 to 537 s each on 60 vCPUs (Intel Xeon).", "r²SCAN+rVV10 single point of a slab in our DFT code, 3 runs (80 to 96 atoms): 158 to 175 s each on 16 vCPUs (Intel Xeon)."]}